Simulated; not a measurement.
{"material": "P6₃/mmc Ti₃Al(20-21) on P-4m2 Si₃Ge(110) [diamond structure (100)]", "family": "metals on semiconductors and insulators", "design": {"substrate": "Si3Ge", "film": "Ti3Al", "fit": 1}, "method": "One abrupt interface between two stoichiometric slabs in vacuum, at 0 K, with the film strained to the substrate. Indices are on the axes of each space group's standard setting. Each crystal was relaxed beforehand in r²SCAN+rVV10 in VASP. The learned potential PET-MAD ranked its faces and endings, and with D3 chose the arrangement, and but for magnetic metals and some other magnets set the film's thinning and inner displacements and each slab's far face, which DFT holds as they are. r²SCAN+rVV10 in our DFT code (PAW, 480 eV, dipole correction) relaxed up to 6 Å on each side of the interface, and the same atoms of each slab alone, for up to three pairs of endings. The values are those of the pair with the highest work of separation less the cost of its two cuts, which is the potential's less what the bare slabs gain in DFT. Band edges are those of the unstrained bulk crystals in HSE06, plus any spin–orbit shift from r²SCAN in VASP, lined up by the atoms' potentials in each slab's middle, and followed to the interface along any field there.", "check_against_measurements": {"summary": "The barriers were compared with published measurements on 249 pairs, whatever face was measured and with a pair's two barriers related by its measured gap, and were 0.45 eV off for electrons and 0.53 for holes (root mean square), with the largest misses on wide gaps. Their differences between two substrates under one metal beat predicting none, though for electrons only narrowly without the gaps of over 5 eV, but those between two metals on one substrate didn't: they were 0.44 eV off against 0.38, though 70% of those measured at 0.2 eV or more had the right sign. The works were compared with those of 62 pairs, mostly from liquid drops on ceramics or glass and then raised by 28% (the median by which the solid metals' calculated surface energies exceed their liquids' measured surface tensions), and were 0.76 J/m² too high on average, most of all on nitrides, SiC and diamond, and their differences were worse than predicting none (1.04 against 0.54 J/m²). The dipole is unchecked. Where two metals' barriers were calculated to differ by 0.65 eV or more, the measured difference was typically a third of that, so a ranking of metals is the calculation's, and may not hold in real contacts. The 25 electron barriers that were calculated at 0.6 eV or less, with 1.5 eV or more for holes, were 0.5 eV too low on average. About a fifth of the library was added after this comparison: most of its magnets, ordered alloys and semimetals, every crystal of over 24 atoms, and those with Pr, Nd or a noble gas. Eleven electron barriers with those metals, seven of them Cr's, were then 0.77 eV off, or 0.43 without Cr on BN, which was 2.2 eV too low. Three more were stopped unfinished.", "properties": {"electron barrier": {"bar": "missed, with an error in a change of substrate of 0.63 eV, against a bar of 0.40 and 1.31 for predicting no change", "least_change_taken_as_resolved": "0.65 eV"}, "hole barrier": {"bar": "missed, with an error in a change of substrate of 0.80 eV, against a bar of 0.40 and 1.71 for predicting no change", "least_change_taken_as_resolved": "0.8 eV"}}, "failed": {"a barrier's change between two metals on one substrate": "an error of 0.44 eV, against a bar of 0.40 and 0.38 for predicting no change", "work of separation": "an error in a change of 1.04 J/m², against a bar of 0.45 and 0.54 for predicting no change"}}, "known_limit": "Against measurements of liquid metals on crystals with a gap, this method's works of separation did worse than predicting no change. They are those of ideal, clean faces, and can be many times the measured ones, above all on diamond, SiC and nitrides.", "warnings": ["Under this face, Si₃Ge's ordered cell has planes with unlike shares of Si and Ge, where a random alloy's are alike. So its bare levels and the values belong to this ordering and ending, and needn't be the alloy's.", "Si₃Ge is a small ordered cell, which stands for a crystal whose mixed atoms are usually disordered. Its gap and band edges may differ from a random one's by a few tenths of an eV.", "Nothing tests how far the two crystals would react in time, or whether this interface could be grown. Other faces, endings or oxygen contents can give very different values."], "caution": "Some of these results are doubtful; see the notes after them.", "substrate": {"formula": "Si3Ge", "space_group": "P-4m2", "lattice_lengths_A": [3.868, 3.868, 5.496], "face": "(110)", "cells_in_the_ending": 1, "outer_planes_before_relaxing": "Si, SiGe at 1.4 Å, Si₂ at 2.7 Å (the cut goes through a plane of Si₂, and leaves it partly filled, with Si)", "on_the_relaxed_bare_face": "each element's outermost atom lies at a depth of 0.0 Å for Si and 0.6 Å for Ge", "hse06_gap_eV": 0.82, "r2scan_rvv10_gap_without_spin_orbit_coupling_eV": 0.47, "spin_orbit_coupling_included": true, "bare_ionisation_energy_eV": 4.95, "bare_electron_affinity_eV": 4.13}, "film": {"formula": "Ti3Al", "space_group": "P6_3/mmc", "lattice_lengths_A": [5.74, 5.74, 4.624], "face": "(20-21)", "cells_in_the_ending": 1, "outer_planes_before_relaxing": "Ti₃Al, Ti₃Al at 0.4 Å, Ti₃Al at 2.2 Å, Ti₃Al at 2.6 Å", "on_the_relaxed_bare_face": "each element's outermost atom lies at a depth of 0.0 Å for Al and 0.1 Å for Ti", "note": "The lattice lengths are the unstrained crystal's, and the bare levels the strained film's.", "bare_work_function_eV": 4.29}, "fit": "2 cells of Ti₃Al(20-21) on 4 of Si₃Ge(110), with [1-210] along [001], in 120.3 Å² and 256 atoms; the film is strained by +4.2% and −4.3% in the plane and +0.5% along its normal", "values": {"electron_barrier_eV": 0.37, "hole_barrier_eV": 0.46, "work_of_separation_J_per_m2": 3.01, "shortest_distance_across_A": 2.45, "interface_dipole_eV": -0.2}, "standard_errors": {}, "definitions": {"electron_barrier_eV": "The substrate's conduction edge less the Fermi level.", "hole_barrier_eV": "The Fermi level less the substrate's valence edge.", "work_of_separation_J_per_m2": "The energy to part the interface into two relaxed slabs, with the film still strained.", "shortest_distance_across_A": "The shortest distance between an atom of the substrate and one of the film.", "interface_dipole_eV": "How far joining raises the film's levels against the substrate's, from where a common vacuum level puts them."}, "search": ["the learned potential PET-MAD, with D3's dispersion, relaxed 32 placings, and has a work of separation of 3.16 J/m² for this one", "Si₃Ge ends, before relaxing and in one cell of its face, in Si, SiGe at 1.4 Å, Si₂ at 2.7 Å (the cut goes through a plane of Si₂, and leaves it partly filled, with Si)", "Ti₃Al ends, before relaxing and in one cell of its face, in Ti₃Al, Ti₃Al at 0.4 Å, Ti₃Al at 2.2 Å, Ti₃Al at 2.6 Å", "Si₃Ge's indices are on its ordered cell's axes, and its (110) is the (100) face of its parent diamond structure", "the far face of Si₃Ge, away from the interface, is capped with hydrogen, which the count of atoms includes"], "other_endings": [], "bonding": "shortest distance across 2.45 Å (Ti–Si, the film's atom first); contacts within 1.17 times their covalent radii and 0.7 Å of both atoms' shortest: Ti–Si 20.0 per nm² at 2.45–3.06 Å, Al–Si 3.3 per nm² at 2.57–2.69 Å, Ti–Ge 9.1 per nm² at 2.59–3.02 Å, Al–Ge 0.8 per nm² at 2.63 Å", "structure": {"cell_A": [[0.0, 5.496, 0.0], [-21.881, 0.0, 0.0], [0.0, 0.0, 50.4]], "symbols": "Si Ge Si Si Si Ge Si Si Si Ge Si Si Si Ge Si Si Si Ge Si Si Si Ge Si Si Si Ge Si Si Si Ge Si Si Si Ge Si Si H H H H Si Ge Si Si Si Ge Si Si Si Ge Si Si Si Ge Si Si Si Ge Si Si Si Ge Si Si Si Ge Si Si Si Ge Si Si Si Ge Si Si H H H H Si Ge Si Si Si Ge Si Si Si Ge Si Si Si Ge Si Si Si Ge Si Si Si Ge Si Si Si Ge Si Si Si Ge Si Si Si Ge Si Si H H H H Si Ge Si Si Si Ge Si Si Si Ge Si Si Si Ge Si Si Si Ge Si Si Si Ge Si Si Si Ge Si Si Si Ge Si Si Si Ge Si Si H H H H Ti Ti Al Ti Ti Al Ti Ti Ti Ti Al Ti Ti Al Ti Ti Ti Ti Al Ti Ti Al Ti Ti Ti Ti Al Ti Ti Al Ti Ti Ti Ti Al Ti Ti Al Ti Ti Ti Ti Al Ti Ti Al Ti Ti Ti Ti Al Ti Ti Al Ti Ti Ti Ti Al Ti Ti Al Ti Ti Ti Ti Al Ti Ti Al Ti Ti Ti Ti Al Ti Ti Al Ti Ti Ti Ti Al Ti Ti Al Ti Ti Ti Ti Al Ti Ti Al Ti Ti", "substrate_atoms": 160, "positions_from_the_learned_potential_A": [[-12.37, 1.4, 7.39], [-16.48, 0.07, 8.75], [-13.64, 2.71, 8.81], [-15.06, 1.4, 10.12], [-12.29, 4.1, 10.12], [-13.68, 5.49, 11.49], [-16.4, 2.76, 11.5], [-12.31, 1.41, 12.86], [-15.04, 4.09, 12.87], [-16.41, 0.0, 14.23], [-13.68, 2.75, 14.23], [-15.04, 1.4, 15.6], [-12.31, 4.09, 15.6], [-13.68, 0.0, 16.97], [-16.41, 2.75, 16.97], [-12.31, 1.4, 18.34], [-15.04, 4.09, 18.34], [-16.41, 0.0, 19.7], [-13.68, 2.75, 19.7], [-15.04, 1.4, 21.07], [-12.31, 4.09, 21.07], [-13.68, 0.0, 22.44], [-16.41, 2.75, 22.44], [-12.31, 1.4, 23.81], [-15.04, 4.09, 23.81], [-16.41, 0.0, 25.17], [-13.68, 2.75, 25.17], [-15.04, 1.4, 26.57], [-12.32, 4.1, 26.53], [-13.72, 5.43, 27.94], [-16.39, 2.74, 27.98], [-12.31, 1.39, 29.16], [-15.05, 4.06, 29.47], [-16.63, 5.49, 30.82], [-13.65, 2.52, 30.71], [-11.84, 3.92, 31.32], [-13.23, 0.55, 6.52], [-11.51, 2.25, 6.52], [-15.64, 4.77, 7.77], [-14.45, 3.56, 7.9], [-6.9, 1.4, 7.39], [-11.01, 0.07, 8.75], [-8.16, 2.71, 8.81], [-9.59, 1.4, 10.12], [-6.82, 4.1, 10.12], [-8.21, 5.49, 11.49], [-10.93, 2.76, 11.5], [-6.84, 1.41, 12.86], [-9.57, 4.09, 12.87], [-10.94, 0.0, 14.23], [-8.21, 2.75, 14.23], [-9.57, 1.4, 15.6], [-6.84, 4.09, 15.6], [-8.21, 0.0, 16.97], [-10.94, 2.75, 16.97], [-6.84, 1.4, 18.34], [-9.57, 4.09, 18.34], [-10.94, 0.0, 19.7], [-8.21, 2.75, 19.7], [-9.57, 1.4, 21.07], [-6.84, 4.09, 21.07], [-8.21, 0.0, 22.44], [-10.94, 2.75, 22.44], [-6.84, 1.4, 23.81], [-9.57, 4.09, 23.81], [-10.94, 0.0, 25.17], [-8.21, 2.75, 25.17], [-9.57, 1.4, 26.52], [-6.78, 4.04, 26.51], [-8.2, 5.43, 27.79], [-10.94, 2.76, 27.86], [-6.89, 1.34, 29.19], [-9.5, 4.05, 29.21], [-10.66, 0.27, 30.44], [-8.23, 2.67, 30.68], [-5.85, 2.54, 31.14], [-7.76, 0.55, 6.52], [-6.04, 2.25, 6.52], [-10.17, 4.77, 7.77], [-8.98, 3.56, 7.9], [-1.43, 1.4, 7.39], [-5.54, 0.07, 8.75], [-2.69, 2.71, 8.81], [-4.12, 1.4, 10.12], [-1.34, 4.1, 10.12], [-2.74, 5.49, 11.49], [-5.46, 2.76, 11.5], [-1.37, 1.41, 12.86], [-4.1, 4.09, 12.87], [-5.47, 0.0, 14.23], [-2.74, 2.75, 14.23], [-4.1, 1.4, 15.6], [-1.37, 4.09, 15.6], [-2.74, 0.0, 16.97], [-5.47, 2.75, 16.97], [-1.37, 1.4, 18.34], [-4.1, 4.09, 18.34], [-5.47, 0.0, 19.7], [-2.74, 2.75, 19.7], [-4.1, 1.4, 21.07], [-1.37, 4.09, 21.07], [-2.74, 0.0, 22.44], [-5.47, 2.75, 22.44], [-1.37, 1.4, 23.81], [-4.1, 4.09, 23.81], [-5.47, 0.0, 25.17], [-2.74, 2.75, 25.17], [-4.09, 1.41, 26.55], [-1.4, 4.12, 26.56], [-2.79, 5.49, 27.98], [-5.44, 2.74, 27.94], [-1.42, 1.48, 29.27], [-4.19, 4.13, 29.45], [-5.82, 5.42, 30.84], [-2.73, 2.77, 30.79], [-0.38, 3.52, 31.18], [-2.29, 0.55, 6.52], [-0.57, 2.25, 6.52], [-4.7, 4.77, 7.77], [-3.51, 3.56, 7.9], [-17.84, 1.4, 7.39], [-0.07, 0.07, 8.75], [-19.11, 2.71, 8.81], [-20.53, 1.4, 10.12], [-17.76, 4.1, 10.12], [-19.15, 5.49, 11.49], [-21.87, 2.76, 11.5], [-17.78, 1.41, 12.86], [-20.51, 4.09, 12.87], [0.0, 0.0, 14.23], [-19.15, 2.75, 14.23], [-20.51, 1.4, 15.6], [-17.78, 4.09, 15.6], [-19.15, 0.0, 16.97], [0.0, 2.75, 16.97], [-17.78, 1.4, 18.34], [-20.51, 4.09, 18.34], [0.0, 0.0, 19.7], [-19.15, 2.75, 19.7], [-20.51, 1.4, 21.07], [-17.78, 4.09, 21.07], [-19.15, 0.0, 22.44], [0.0, 2.75, 22.44], [-17.78, 1.4, 23.81], [-20.51, 4.09, 23.81], [0.0, 0.0, 25.17], [-19.15, 2.75, 25.17], [-20.54, 1.43, 26.54], [-17.75, 4.06, 26.55], [-19.2, 5.44, 27.85], [-0.01, 2.79, 27.91], [-17.85, 1.34, 29.23], [-20.5, 4.09, 29.35], [-21.67, 0.39, 30.64], [-19.17, 2.67, 30.77], [-16.77, 2.56, 31.2], [-18.7, 0.55, 6.52], [-16.98, 2.25, 6.52], [-21.11, 4.77, 7.77], [-19.92, 3.56, 7.9], [-8.13, 1.04, 43.83], [-8.13, 3.86, 43.84], [-13.62, 5.21, 43.88], [-13.5, 2.46, 43.85], [-10.74, 5.21, 43.69], [-10.6, 2.46, 43.58], [-5.13, 3.88, 43.57], [-5.13, 1.04, 43.57], [-12.29, 1.1, 41.77], [-12.29, 3.82, 41.77], [-6.84, 2.46, 41.78], [-6.76, 5.21, 41.7], [-3.98, 2.46, 41.47], [-3.87, 5.21, 41.41], [-9.36, 3.85, 41.45], [-9.36, 1.08, 41.44], [-5.56, 3.84, 39.55], [-5.56, 1.08, 39.55], [-11.04, 2.46, 39.57], [-10.97, 5.21, 39.48], [-8.14, 2.46, 39.3], [-8.08, 5.21, 39.22], [-13.56, 3.84, 39.24], [-13.55, 1.1, 39.23], [-9.74, 3.85, 37.36], [-9.74, 1.09, 37.37], [-4.3, 5.21, 37.37], [-4.23, 2.47, 37.27], [-12.36, 2.48, 37.14], [-12.31, 5.22, 37.07], [-6.82, 1.1, 37.04], [-6.81, 3.85, 37.04], [-14.04, 3.83, 35.19], [-13.99, 1.09, 35.26], [-8.46, 5.21, 35.17], [-8.38, 2.48, 35.07], [-5.62, 5.25, 34.9], [-5.55, 2.5, 34.79], [-10.95, 1.08, 34.94], [-11.01, 3.86, 35.01], [-7.29, 1.08, 32.92], [-7.22, 3.89, 32.84], [-12.7, 5.33, 33.23], [-12.59, 2.57, 33.2], [-9.92, 5.11, 32.81], [-9.83, 2.37, 32.72], [-4.27, 4.0, 32.52], [-4.26, 1.22, 32.66], [-19.07, 3.79, 43.83], [-19.07, 1.11, 43.84], [-2.68, 2.46, 43.88], [-2.56, 5.21, 43.85], [-21.68, 2.46, 43.69], [-21.54, 5.2, 43.58], [-16.07, 1.13, 43.57], [-16.08, 3.79, 43.57], [-1.35, 3.84, 41.77], [-1.35, 1.07, 41.77], [-17.78, 5.21, 41.78], [-17.7, 2.46, 41.7], [-14.92, 5.21, 41.47], [-14.81, 2.46, 41.41], [-20.3, 1.1, 41.45], [-20.3, 3.83, 41.44], [-16.5, 1.09, 39.55], [-16.5, 3.83, 39.55], [-0.1, 5.21, 39.57], [-0.03, 2.46, 39.48], [-19.08, 5.21, 39.3], [-19.02, 2.46, 39.22], [-2.62, 1.09, 39.24], [-2.61, 3.85, 39.23], [-20.7, 1.09, 37.35], [-20.69, 3.83, 37.35], [-15.26, 2.46, 37.41], [-15.2, 5.21, 37.31], [-1.43, 5.19, 37.14], [-1.37, 2.44, 37.03], [-17.76, 3.83, 37.02], [-17.77, 1.1, 37.04], [-3.03, 1.07, 35.15], [-3.02, 3.85, 35.11], [-19.45, 2.45, 35.13], [-19.29, 5.2, 35.11], [-16.59, 2.45, 34.92], [-16.46, 5.23, 34.78], [-0.13, 3.76, 34.94], [-0.08, 0.98, 34.9], [-18.02, 3.8, 32.92], [-18.18, 1.07, 32.95], [-1.74, 2.4, 33.15], [-1.55, 5.16, 32.77], [-20.85, 2.1, 32.67], [-20.57, 4.89, 32.83], [-15.18, 1.4, 32.75], [-15.04, 4.1, 32.36]], "relaxed_positions_A": [[-12.37, 1.4, 7.39], [-16.48, 0.07, 8.75], [-13.64, 2.71, 8.81], [-15.06, 1.4, 10.12], [-12.29, 4.1, 10.12], [-13.68, 5.49, 11.49], [-16.4, 2.76, 11.5], [-12.31, 1.41, 12.86], [-15.04, 4.09, 12.87], [-16.41, 0.0, 14.23], [-13.68, 2.75, 14.23], [-15.04, 1.4, 15.6], [-12.31, 4.09, 15.6], [-13.68, 0.0, 16.97], [-16.41, 2.75, 16.97], [-12.31, 1.4, 18.34], [-15.04, 4.09, 18.34], [-16.41, 0.0, 19.7], [-13.68, 2.75, 19.7], [-15.04, 1.4, 21.07], [-12.31, 4.09, 21.07], [-13.68, 0.0, 22.44], [-16.41, 2.75, 22.44], [-12.31, 1.4, 23.81], [-15.04, 4.09, 23.81], [-16.41, 0.0, 25.17], [-13.68, 2.75, 25.17], [-15.04, 1.4, 26.56], [-12.33, 4.1, 26.53], [-13.73, 5.44, 27.94], [-16.39, 2.73, 27.98], [-12.32, 1.39, 29.17], [-15.04, 4.06, 29.47], [-16.67, 5.46, 30.9], [-13.64, 2.51, 30.74], [-11.78, 3.9, 31.33], [-13.23, 0.55, 6.52], [-11.51, 2.25, 6.52], [-15.64, 4.77, 7.77], [-14.45, 3.56, 7.9], [-6.9, 1.4, 7.39], [-11.01, 0.07, 8.75], [-8.16, 2.71, 8.81], [-9.59, 1.4, 10.12], [-6.82, 4.1, 10.12], [-8.21, 5.49, 11.49], [-10.93, 2.76, 11.5], [-6.84, 1.41, 12.86], [-9.57, 4.09, 12.87], [-10.94, 0.0, 14.23], [-8.21, 2.75, 14.23], [-9.57, 1.4, 15.6], [-6.84, 4.09, 15.6], [-8.21, 0.0, 16.97], [-10.94, 2.75, 16.97], [-6.84, 1.4, 18.34], [-9.57, 4.09, 18.34], [-10.94, 0.0, 19.7], [-8.21, 2.75, 19.7], [-9.57, 1.4, 21.07], [-6.84, 4.09, 21.07], [-8.21, 0.0, 22.44], [-10.94, 2.75, 22.44], [-6.84, 1.4, 23.81], [-9.57, 4.09, 23.81], [-10.94, 0.0, 25.17], [-8.21, 2.75, 25.17], [-9.58, 1.4, 26.52], [-6.78, 4.06, 26.51], [-8.2, 5.45, 27.79], [-10.95, 2.77, 27.86], [-6.91, 1.36, 29.22], [-9.51, 4.08, 29.19], [-10.65, 0.3, 30.45], [-8.22, 2.75, 30.71], [-5.87, 2.54, 31.2], [-7.76, 0.55, 6.52], [-6.04, 2.25, 6.52], [-10.17, 4.77, 7.77], [-8.98, 3.56, 7.9], [-1.43, 1.4, 7.39], [-5.54, 0.07, 8.75], [-2.69, 2.71, 8.81], [-4.12, 1.4, 10.12], [-1.34, 4.1, 10.12], [-2.74, 5.49, 11.49], [-5.46, 2.76, 11.5], [-1.37, 1.41, 12.86], [-4.1, 4.09, 12.87], [-5.47, 0.0, 14.23], [-2.74, 2.75, 14.23], [-4.1, 1.4, 15.6], [-1.37, 4.09, 15.6], [-2.74, 0.0, 16.97], [-5.47, 2.75, 16.97], [-1.37, 1.4, 18.34], [-4.1, 4.09, 18.34], [-5.47, 0.0, 19.7], [-2.74, 2.75, 19.7], [-4.1, 1.4, 21.07], [-1.37, 4.09, 21.07], [-2.74, 0.0, 22.44], [-5.47, 2.75, 22.44], [-1.37, 1.4, 23.81], [-4.1, 4.09, 23.81], [-5.47, 0.0, 25.17], [-2.74, 2.75, 25.17], [-4.1, 1.41, 26.55], [-1.4, 4.13, 26.57], [-2.8, 5.51, 27.99], [-5.46, 2.74, 27.95], [-1.43, 1.49, 29.27], [-4.18, 4.14, 29.46], [-5.82, 5.44, 30.87], [-2.66, 2.85, 30.81], [-0.3, 3.52, 31.15], [-2.29, 0.55, 6.52], [-0.57, 2.25, 6.52], [-4.7, 4.77, 7.77], [-3.51, 3.56, 7.9], [-17.84, 1.4, 7.39], [-0.07, 0.07, 8.75], [-19.11, 2.71, 8.81], [-20.53, 1.4, 10.12], [-17.76, 4.1, 10.12], [-19.15, 5.49, 11.49], [-21.87, 2.76, 11.5], [-17.78, 1.41, 12.86], [-20.51, 4.09, 12.87], [0.0, 0.0, 14.23], [-19.15, 2.75, 14.23], [-20.51, 1.4, 15.6], [-17.78, 4.09, 15.6], [-19.15, 0.0, 16.97], [0.0, 2.75, 16.97], [-17.78, 1.4, 18.34], [-20.51, 4.09, 18.34], [0.0, 0.0, 19.7], [-19.15, 2.75, 19.7], [-20.51, 1.4, 21.07], [-17.78, 4.09, 21.07], [-19.15, 0.0, 22.44], [0.0, 2.75, 22.44], [-17.78, 1.4, 23.81], [-20.51, 4.09, 23.81], [0.0, 0.0, 25.17], [-19.15, 2.75, 25.17], [-20.54, 1.43, 26.53], [-17.75, 4.08, 26.56], [-19.18, 5.49, 27.86], [-0.01, 2.8, 27.9], [-17.83, 1.36, 29.28], [-20.48, 4.12, 29.31], [-21.68, 0.45, 30.7], [-19.2, 2.73, 30.8], [-16.8, 2.56, 31.24], [-18.7, 0.55, 6.52], [-16.98, 2.25, 6.52], [-21.11, 4.77, 7.77], [-19.92, 3.56, 7.9], [-8.16, 1.0, 43.88], [-8.16, 3.81, 43.89], [-13.65, 5.17, 43.93], [-13.52, 2.42, 43.9], [-10.77, 5.16, 43.74], [-10.62, 2.41, 43.63], [-5.16, 3.84, 43.62], [-5.16, 1.0, 43.62], [-12.31, 1.05, 41.82], [-12.31, 3.78, 41.82], [-6.86, 2.42, 41.83], [-6.79, 5.16, 41.75], [-4.0, 2.42, 41.52], [-3.9, 5.17, 41.46], [-9.39, 3.81, 41.5], [-9.39, 1.04, 41.5], [-5.58, 3.8, 39.6], [-5.59, 1.04, 39.61], [-11.06, 2.42, 39.62], [-10.99, 5.17, 39.53], [-8.17, 2.42, 39.35], [-8.11, 5.17, 39.27], [-13.58, 3.79, 39.29], [-13.57, 1.06, 39.28], [-9.75, 3.8, 37.4], [-9.77, 1.05, 37.4], [-4.32, 5.17, 37.41], [-4.23, 2.43, 37.31], [-12.4, 2.46, 37.17], [-12.32, 5.19, 37.1], [-6.84, 1.05, 37.1], [-6.82, 3.8, 37.08], [-14.05, 3.8, 35.21], [-14.01, 1.07, 35.3], [-8.47, 5.16, 35.22], [-8.37, 2.42, 35.11], [-5.66, 5.22, 34.94], [-5.55, 2.47, 34.81], [-10.94, 1.06, 34.97], [-11.05, 3.83, 35.06], [-7.32, 0.97, 32.96], [-7.24, 3.82, 32.92], [-12.7, 5.3, 33.27], [-12.59, 2.55, 33.21], [-9.93, 5.1, 32.84], [-9.83, 2.35, 32.7], [-4.27, 4.04, 32.52], [-4.28, 1.24, 32.7], [-19.1, 3.75, 43.88], [-19.1, 1.07, 43.89], [-2.71, 2.42, 43.93], [-2.58, 5.17, 43.9], [-21.71, 2.42, 43.74], [-21.56, 5.16, 43.63], [-16.1, 1.09, 43.62], [-16.1, 3.75, 43.62], [-1.37, 3.8, 41.82], [-1.37, 1.03, 41.82], [-17.8, 5.17, 41.83], [-17.73, 2.42, 41.75], [-14.94, 5.17, 41.52], [-14.84, 2.42, 41.46], [-20.33, 1.06, 41.5], [-20.33, 3.79, 41.5], [-16.52, 1.05, 39.6], [-16.53, 3.79, 39.61], [-0.12, 5.17, 39.62], [-0.05, 2.42, 39.53], [-19.11, 5.17, 39.35], [-19.05, 2.42, 39.27], [-2.64, 1.05, 39.29], [-2.63, 3.81, 39.28], [-20.72, 1.04, 37.39], [-20.73, 3.78, 37.39], [-15.28, 2.43, 37.44], [-15.2, 5.17, 37.34], [-1.47, 5.14, 37.18], [-1.39, 2.4, 37.06], [-17.79, 3.81, 37.07], [-17.78, 1.07, 37.09], [-3.02, 1.02, 35.18], [-3.03, 3.8, 35.14], [-19.48, 2.42, 35.17], [-19.29, 5.18, 35.13], [-16.63, 2.42, 34.95], [-16.46, 5.21, 34.79], [-0.17, 3.73, 34.96], [-0.09, 0.93, 34.95], [-18.07, 3.76, 32.97], [-18.21, 1.02, 32.97], [-1.75, 2.36, 33.17], [-1.55, 5.13, 32.74], [-20.89, 2.1, 32.73], [-20.59, 4.88, 32.85], [-15.17, 1.4, 32.79], [-15.05, 4.09, 32.39]], "largest_force_eV_per_A": 0.048}, "notes_on_the_results": {"warnings": ["Si₃Ge's bare levels, and so the dipole, are those of its partly filled plane, and may be far from a real surface's. So may the line-up, where the crystals hardly bond.", "The joined cell has rearranged, moving an atom of Si in Si₃Ge by 2.0 Å, and another search could end elsewhere.", "Alone, the slab of Si₃Ge has rearranged, moving an atom of Si by 2.0 Å. Its bare levels are that slab's, and the work is measured against it."]}, "run_times": ["structure search with the learned potential PET-MAD and D3 (256 atoms): 674 s on 16 vCPUs (AMD EPYC).", "r²SCAN+rVV10 potentials and edges of a bulk crystal in our DFT code (4 atoms): 4 s on 16 vCPUs (AMD EPYC).", "HSE06 band edges of a bulk crystal in our DFT code (4 atoms): 7 s on 16 vCPUs (AMD EPYC).", "r²SCAN+rVV10 relaxation of a slab in our DFT code (256 atoms): 707 s on 60 vCPUs (Intel Xeon).", "r²SCAN+rVV10 single point of a slab in our DFT code (256 atoms): 816 s on 60 vCPUs (Intel Xeon).", "r²SCAN+rVV10 relaxation of a slab in our DFT code, 2 runs (96 to 160 atoms): 280 to 500 s each on 16 vCPUs (Intel Xeon).", "r²SCAN+rVV10 single point of a slab in our DFT code, 2 runs (96 to 160 atoms): 264 to 563 s each on 16 vCPUs (Intel Xeon)."]}